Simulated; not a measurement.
{"series": "Selective deposition: AlCl₃ [aluminium trichloride] on a layer of each inhibitor on bare Cu(111)", "what_changes": "the inhibitor", "about": "These values are gathered from the members' own records, and the series may have further members that aren't given here. A pair of members is compared in the methods that have both. The methods disagree on it if two put it in opposite orders, each by more than any stated margin, and it's otherwise too close to tell if one is within that margin. Signs are counted likewise. A percentage is null where the mean size is within the margin. Agreement between methods doesn't show that they're right.", "quantities": [{"quantity": "the whole precursor's adsorption energy on the full layer, in eV", "methods_and_checks": ["Plane-wave PAW DFT on slabs in the DFT code. Learned potentials proposed the structures, r²SCAN+rVV10 converged them, and any other method is a single point on those. Energies have no zero-point terms. Each member has the fastest of its searched reactions, by transition-state theory at 250 °C and 10 Pa, so the sort can change along the series. A product can fall back until its by-product leaves, or until a further step uses it up, which is assumed to take a second. An H atom that splits off an arriving molecule on a metal is assumed not to return. The layer is one packing in a small periodic cell, on an ideal slab, and a missing molecule repeats in every cell. A real layer has a range of gaps, and boundaries and dirt, and can spread aside to make room. A co-reactant can also change it, as by hydrolysing a silane's remaining ligands. So these numbers don't say whether a real film grows. No barrier in a layer has been checked against a measurement. Forty cases on layers were searched again, from another seed and with twice the effort. In r²SCAN+rVV10, 76 bound states moved by 0.06 eV on average (5% of the binding), and three were lower by 0.2 to 0.9 eV. 126 reactions' tops moved by 0.15 eV (13% of their mean distance from the gas's level): 12 were lower by 0.2 to 1.3 eV, and 14 higher by 0.2 to 1.0. So the fastest rate at 250 °C moved over a hundredfold on 17 of 75 faces. Both searches share their potentials and their rules for sites, and can miss the same path. These are calculated steps on ideal slabs, and no forecast of whether or where a film grows, even where the methods agree. A rule that we built on such steps called 22 of 50 published cases of selective deposition rightly (44%), where always saying “no selectivity” gets 25."], "members": [{"member": "BuSH [butanethiol]", "r²SCAN+rVV10": -0.41, "rev-vdW-DF2": -0.38, "optB88-vdW": -0.52}]}, {"quantity": "the energy of the fastest reaction's top on the full layer, from the reactants, in eV"}, {"quantity": "the whole precursor's adsorption energy on the layer with one molecule missing, in eV", "methods_and_checks": ["Plane-wave PAW DFT on slabs in the DFT code. Learned potentials proposed the structures, r²SCAN+rVV10 converged them, and any other method is a single point on those. Energies have no zero-point terms. Each member has the fastest of its searched reactions, by transition-state theory at 250 °C and 10 Pa, so the sort can change along the series. A product can fall back until its by-product leaves, or until a further step uses it up, which is assumed to take a second. An H atom that splits off an arriving molecule on a metal is assumed not to return. The layer is one packing in a small periodic cell, on an ideal slab, and a missing molecule repeats in every cell. A real layer has a range of gaps, and boundaries and dirt, and can spread aside to make room. A co-reactant can also change it, as by hydrolysing a silane's remaining ligands. So these numbers don't say whether a real film grows. No barrier in a layer has been checked against a measurement. Forty cases on layers were searched again, from another seed and with twice the effort. In r²SCAN+rVV10, 76 bound states moved by 0.06 eV on average (5% of the binding), and three were lower by 0.2 to 0.9 eV. 126 reactions' tops moved by 0.15 eV (13% of their mean distance from the gas's level): 12 were lower by 0.2 to 1.3 eV, and 14 higher by 0.2 to 1.0. So the fastest rate at 250 °C moved over a hundredfold on 17 of 75 faces. Both searches share their potentials and their rules for sites, and can miss the same path. These are calculated steps on ideal slabs, and no forecast of whether or where a film grows, even where the methods agree. A rule that we built on such steps called 22 of 50 published cases of selective deposition rightly (44%), where always saying “no selectivity” gets 25."], "members": [{"member": "BuSH [butanethiol]", "r²SCAN+rVV10": -0.58, "rev-vdW-DF2": -0.47, "optB88-vdW": -0.65}]}, {"quantity": "the energy of the fastest reaction's top on the layer with one molecule missing, from the reactants, in eV"}]}